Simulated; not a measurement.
{"reaction": "Al(CH3)3 + HBr → Al(CH3)2Br + CH4", "what": "Protolysis in the gas: the Br of HBr takes the place of CH3 on Al, and that leaves with its H.", "about": "One reaction of two uncharged molecules in the gas. The first is a precursor for atomic layer or chemical vapour deposition, a fragment of one or the product of its earlier exchanges, and the other a co-reactant, etchant, by-product or radical that it may meet. Such reactions run where doses overlap, and are only analogues of those on a surface. The reaction was listed by rule, so the same pair may react faster in another way, and its molecules may never have been made. Each is taken as a monomer, though some, such as BH3 and many of Al's, dimerise. Formulas show which atoms are joined, and no multiple bonds.", "method": {"program": "PySCF 2.15.1, in Gaussian basis sets with density fitting. Elements beyond Kr have scalar-relativistic core potentials, and lighter ones no relativity.", "search": "The learned potential OrbMol-v2 searched each molecule's shapes, conformers and spins. It sought the path from random guesses with the bonds half made, and by drawing the free molecules together, and followed each saddle down on both sides. Isomers of one complex are taken to interconvert freely.", "structures": "The lowest few forms of each molecule and the lowest path's saddles were relaxed in ωB97X-D3(BJ), in def2-TZVP with def2-SVP on C and H. So were that path's intermediates, and the reactants' complex and the deepest one where the potential binds them by over 34 kJ/mol, in one whole spin. That functional also gave the harmonic vibrations (by finite differences), the dipoles, the Mayer bond orders and the Hirshfeld charges, whose free atoms are spherical, spin-restricted Hartree–Fock ones.", "energies": "Single points on those structures in def2-TZVPD, with no counterpoise correction. ωB97M-V is the main method, and each molecule has the spin that is lowest in it. Open shells are unrestricted, and so is a singlet saddle, pair's complex or molecule with a partly filled d shell, where ωB97X-D3(BJ) finds that lower. Those states were tested for stability only in that functional, from which the others start. The d⁰ molecules of Cr, Ru and Os were tested too, unless a doubt says otherwise, but are taken as open shells only where all four functionals prefer that by 8 kJ/mol or more, since exact exchange favours it. Other singlet molecules are restricted and untested. r²SCAN has no exact exchange, and usually puts barriers too low. Spin–orbit coupling is left out, but for the levels of free O, OH and halogen atoms, which are from separate first-order PBE0 runs in our DFT code.", "CCSD(T)": "On restricted Hartree–Fock orbitals with a frozen core, in def2-TZVPP, plus MP2's change on going to def2-QZVPP. It isn't extrapolated to a complete basis. Transition metals' outer s and p shells, and the d shells of Ga to Br and In to I, are correlated in these valence bases with no counterpoise correction, which overbinds their saddles and complexes (by up to 26 kJ/mol, or 39%, in a few tests in MP2).", "thermal_terms": "Ideal gases at 1 bar, of rigid rotors with unscaled harmonic vibrations, each in one conformer. The entropy of modes under about 100 cm⁻¹ is damped by Grimme's formula. All the methods share these terms.", "rates": "Transition-state theory from the free reactants over each saddle, with Eckart's tunnelling. That is in series with their meeting, as hard spheres 5 Å across, and with the products' parting, by detailed balance with such a meeting (or for a single product, with its falling apart at kT/h). They're forward rates, in the limit of high pressure, with any complex in a steady state. An error of 10 kJ/mol changes one eightfold at 300 °C. The shared entropies' error can be tenfold too, and isn't in the spread."}, "known_errors": ["Against measurements on small molecules, ωB97M-V missed three of our five marks. Its reaction enthalpies are off by 7 kJ/mol on average (8%) in 27 cases with no transition metal, which passed, and by 20 (24%) in 14 with one, which missed. Its 16 rates of abstraction are off threefold on average, which passed. Its 12 other rates are off twentyfold, and their changes between like cases by 106%, which missed. The worst are its only two of transition metals: Ti(NMe2)4 with NH3 is ten million times too slow, for no known reason, and Fe(CO)4 with H2, which changes spin, 20,000 times too fast. Its 20 activation energies are off by 7 kJ/mol (42%), which missed. In that order CCSD(T), which lacks that Ti case, is off by 6%, 16%, elevenfold, eightfold and 21%. Four more cases have no calculated rate. Nearly all the rates are of silanes and germanes, and none is of Mo, W, Ru, Rh or Ir, nor of an exchange between centres, a silylation, an addition to an oxo or a transfer of O.", "In 47 random cases with a rate, most of them small, a separate search from other random starts gave one over ten times higher in 1 (2%), by 300,000 times, and over ten times lower in 2.", "DFT refines only the potential's lowest saddle for a stage, unless that fails. "], "molecules": {"Al(CH3)3": {"spin": "singlet", "reacting_bonds": ["Al–C 1.96 Å, order 1.05"], "dipole_D": 0.01, "symmetry_number": 6}, "HBr": {"spin": "singlet", "reacting_bonds": ["H–Br 1.42 Å, order 0.99"], "dipole_D": 0.95, "symmetry_number": 1}, "Al(CH3)2Br": {"spin": "singlet", "reacting_bonds": ["Al–Br 2.27 Å, order 1.12"], "charges_e": ["Al +0.55"], "dipole_D": 2.3, "symmetry_number": 2}, "CH4": {"spin": "singlet", "reacting_bonds": ["H–C 1.10 Å, order 1.00"], "dipole_D": 0.0, "symmetry_number": 12}}, "reaction_enthalpy_at_298_K_kJ_mol": {"ωB97M-V": -172.3, "PW6B95-D3(BJ)": -176.8, "PBE0-D3(BJ)": -173.8, "r²SCAN-D4": -176.7, "CCSD(T)": -174.1, "range": "4.5 kJ/mol, 3% of their mean size", "signs": "agree"}, "of_which_zero_point_kJ_mol": 13.0, "reaction_entropy_at_298_K_J_mol_K": -5.6, "ωB97M-V_reaction_free_energy_at_1_bar_kJ_mol": {"100 °C": -170.4, "200 °C": -169.9, "300 °C": -169.3, "400 °C": -168.5}, "paths": [{"whole_spin": "singlet", "tries": 128, "path": "The lowest found. A lower one may exist.", "stages": [{"saddle_between": "the reactants' complex and the products' complex, by descents on the potential, whose saddle is like this one", "imaginary_mode_cm-1": "493i", "enthalpy_over_the_free_reactants_at_298_K_kJ_mol": {"ωB97M-V": -2.1, "PW6B95-D3(BJ)": -8.0, "PBE0-D3(BJ)": -17.6, "r²SCAN-D4": -21.9, "CCSD(T)": -0.8, "range": "21.1 kJ/mol, 209% of their mean size", "signs": "too near zero to tell"}, "of_which_zero_point_kJ_mol": 3.4, "entropy_at_298_K_J_mol_K": -141.4, "parting": ["Al–C 2.03 Å, order 0.85", "H–Br 1.53 Å, order 0.69"], "forming": ["Al–Br 2.69 Å, order 0.36", "H–C 1.73 Å, order 0.17"], "charge_on_the_first_reactants_atoms_e": -0.06, "structure_Å": "Al 0.00 0.00 0.00; C 1.38 1.35 0.22; H 1.66 1.82 -0.74; H 1.06 2.16 0.90; H 2.30 0.92 0.65; C 0.23 -1.18 -1.63; H -0.56 -1.89 -1.91; H 1.02 -1.80 -1.15; H 0.70 -0.77 -2.54; C -1.04 -0.80 1.44; H -0.44 -1.54 2.00; H -1.39 -0.05 2.16; H -1.93 -1.33 1.06; Br -1.87 1.27 -1.47; H -0.95 0.07 -1.75"}]}], "rates": {"°C": [100, 200, 300, 400], "log10_rate_constant_cm3_per_molecule_and_s": {"ωB97M-V": [-13.4, -13.3, -13.2, -13.0], "PW6B95-D3(BJ)": [-12.6, -12.7, -12.6, -12.6], "PBE0-D3(BJ)": [-11.3, -11.6, -11.8, -11.9], "r²SCAN-D4": [-10.7, -11.1, -11.4, -11.5], "CCSD(T)": [-13.6, -13.4, -13.3, -13.1], "range": [2.9, 2.3, 1.9, 1.6]}, "ωB97M-V_log10_chance_per_collision": [-4.0, -3.9, -3.8, -3.7], "ωB97M-V_limited_at_300_°C_by": "a saddle", "ωB97M-V_tunnelling_factor_at_the_highest_saddle": [1.1, 1.0, 1.0, 1.0]}, "doubts": ["Some of these results are doubtful; see the notes after them."], "notes_on_the_results": {"doubts": ["Its highest saddle lies below the free reactants in electronic energy, where transition-state theory overstates the rate. No barrier was sought on the way into the complex before it."]}, "run_times": ["search over shapes, conformers and spins, with the learned potential OrbMol-v2, 4 runs (2 to 13 atoms): 9 to 26 s each on 4 vCPUs (AMD EPYC, Intel Xeon).", "ωB97X-D3(BJ) relaxations and vibrations, and single points in four functionals, in PySCF, 4 runs (2 to 13 atoms): 10 to 320 s each on 4 vCPUs (AMD EPYC).", "search for a reaction's path, with the learned potential OrbMol-v2, 2 runs (15 atoms): 359 to 389 s each on 16 vCPUs (AMD EPYC).", "ωB97X-D3(BJ) saddle search and vibrations, and single points in four functionals, in PySCF (15 atoms): 243 s on 8 vCPUs (AMD EPYC).", "CCSD(T) in a triple-zeta basis, and MP2 in that and a quadruple-zeta one, in PySCF (15 atoms): 945 s on 16 vCPUs (AMD EPYC).", "CCSD(T) in a triple-zeta basis, and MP2 in that and a quadruple-zeta one, in PySCF, 2 runs (10 to 13 atoms): 348 to 398 s each on 8 vCPUs (AMD EPYC).", "CCSD(T) in a triple-zeta basis, and MP2 in that and a quadruple-zeta one, in PySCF, 2 runs (2 to 5 atoms): 6 to 7 s each on 4 vCPUs (AMD EPYC)."]}